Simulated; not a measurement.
{"formula": "Gd2O2(CN2)", "space_group": "P6_3/mmc", "property": "effective masses", "method": {"name": "r²SCAN without spin–orbit coupling or phonons, as the bare bands' conductivity masses, averaged over each edge's carriers at 300 K", "program": "The DFT code and BoltzTraP2 26.3.1"}, "notes": ["A carrier's mass is the harmonic mean over directions.", "The distance to the next band is the least at one k-point, among the states within 0.1 eV of the edge.", "The masses are averaged over magnetic domains.", "Spin–orbit coupling on its heavy atoms can change the masses markedly.", "The moments are held in their order, which a real crystal may have lost at 300 K. Another order, even of nearly the same energy, can halve or double a heavy mass.", "The remaining notes are on the crystal's structure and ground state.", "The gap in r²SCAN is typically 20 to 30% too narrow, by our tests.", "r²SCAN can choose the wrong magnetic order, or give one to a crystal that really has none."], "caution": "Some of these results are doubtful; see the notes after them.", "values": {"electron_mass_mₑ": 6.0, "electron_masses_by_direction_mₑ": {"in the ab plane": 4.5, "along c": 18}, "electron_density_of_states_mass_mₑ": 7.9, "effective_density_of_conduction_states_at_300_K_per_cm3": 5.5e+20, "distance_to_the_next_conduction_band_of_its_spin_eV": 0.0, "hole_mass_mₑ": 3.0, "hole_masses_by_direction_mₑ": {"in the ab plane": 3.3, "along c": 2.5}, "hole_density_of_states_mass_mₑ": 6.5, "effective_density_of_valence_states_at_300_K_per_cm3": 4.1e+20, "distance_to_the_next_valence_band_of_its_spin_eV": 0.0}, "structure": {"cell": {"a": 3.778, "c": 16.463}, "sites": [["Gd", "4f", "1/3", "2/3", 0.0894], ["C", "2b", 0, 0, 0.25], ["O", "4f", "1/3", "2/3", 0.5514], ["N", "4e", 0, 0, 0.1754]], "relaxed_in": "r²SCAN", "starting_structure": "a guess, made by putting other elements into another crystal's structure, and relaxing or resizing it with learned potentials"}, "ground_state": {"method": "r²SCAN", "program": "dft", "energy_above_hull_meV_per_atom": 0, "magnetic_order": "antiferromagnetic"}, "notes_on_the_results": {"notes": ["HSE06 puts a band edge in another valley, so the masses may differ from these.", "The conduction bottom may be gadolinium's empty 4f level, as it chiefly was in 13 of the 29 crystals with Gd and a gap over 4 eV whose edges we analysed. The electrons' masses then depend strongly on where that level falls, and in one repeat a second code's was nearly three times as heavy.", "The magnetic cell is twice as large as the crystal's primitive cell. That folds the bands, so the next band can be the same one, brought from another wavevector."], "on_the_method": {"known_error": "We have no test on magnets or on bands as narrow as its electrons' and holes', whose masses depend strongly on the functional, and whose real carriers often hop as small polarons."}}, "run_times": {"this_property": ["r²SCAN single point with band energies, 10 runs (28 atoms, 150 k-points, spin-polarised): from 20 s (bands at 36 k-points) to 2.4 min (bands at 160 k-points) on 16 vCPUs, summing to 12 min.", "BoltzTraP2, band interpolation and Boltzmann transport (28 atoms, 52 bands, 603 irreducible k-points): 28 s on 4 vCPUs (AMD EPYC).", "Together these used 3.2 vCPU-hours."]}}